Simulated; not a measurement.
{"material": "Fm-3m ZrN(100) on F-43m GaP(110)", "family": "metals on semiconductors and insulators", "design": {"substrate": "GaP", "film": "ZrN", "fit": 1}, "method": "One abrupt interface between two stoichiometric slabs in vacuum, at 0 K, with the film strained to the substrate. Indices are on the axes of each space group's standard setting. Each crystal was relaxed beforehand in r²SCAN+rVV10 in VASP. The learned potential PET-MAD ranked its faces and endings, and with D3 chose the arrangement, and but for magnetic metals and some other magnets set the film's thinning and inner displacements and each slab's far face, which DFT holds as they are. r²SCAN+rVV10 in our DFT code (PAW, 480 eV, dipole correction) relaxed up to 6 Å on each side of the interface, and the same atoms of each slab alone, for up to three pairs of endings. The values are those of the pair with the highest work of separation less the cost of its two cuts, which is the potential's less what the bare slabs gain in DFT. Band edges are those of the unstrained bulk crystals in HSE06, plus any spin–orbit shift from r²SCAN in VASP, lined up by the atoms' potentials in each slab's middle, and followed to the interface along any field there.", "check_against_measurements": {"summary": "The barriers were compared with published measurements on 249 pairs, whatever face was measured and with a pair's two barriers related by its measured gap, and were 0.45 eV off for electrons and 0.53 for holes (root mean square), with the largest misses on wide gaps. Their differences between two substrates under one metal beat predicting none, though for electrons only narrowly without the gaps of over 5 eV, but those between two metals on one substrate didn't: they were 0.44 eV off against 0.38, though 70% of those measured at 0.2 eV or more had the right sign. The works were compared with those of 62 pairs, mostly from liquid drops on ceramics or glass and then raised by 28% (the median by which the solid metals' calculated surface energies exceed their liquids' measured surface tensions), and were 0.76 J/m² too high on average, most of all on nitrides, SiC and diamond, and their differences were worse than predicting none (1.04 against 0.54 J/m²). The dipole is unchecked. Where two metals' barriers were calculated to differ by 0.65 eV or more, the measured difference was typically a third of that, so a ranking of metals is the calculation's, and may not hold in real contacts. The 25 electron barriers that were calculated at 0.6 eV or less, with 1.5 eV or more for holes, were 0.5 eV too low on average. About a fifth of the library was added after this comparison: most of its magnets, ordered alloys and semimetals, every crystal of over 24 atoms, and those with Pr, Nd or a noble gas. Eleven electron barriers with those metals, seven of them Cr's, were then 0.77 eV off, or 0.43 without Cr on BN, which was 2.2 eV too low. Three more were stopped unfinished.", "properties": {"electron barrier": {"bar": "missed, with an error in a change of substrate of 0.63 eV, against a bar of 0.40 and 1.31 for predicting no change", "least_change_taken_as_resolved": "0.65 eV"}, "hole barrier": {"bar": "missed, with an error in a change of substrate of 0.80 eV, against a bar of 0.40 and 1.71 for predicting no change", "least_change_taken_as_resolved": "0.8 eV"}}, "failed": {"a barrier's change between two metals on one substrate": "an error of 0.44 eV, against a bar of 0.40 and 0.38 for predicting no change", "work of separation": "an error in a change of 1.04 J/m², against a bar of 0.45 and 0.54 for predicting no change"}}, "known_limit": "Against measurements of liquid metals on crystals with a gap, this method's works of separation did worse than predicting no change. They are those of ideal, clean faces, and can be many times the measured ones, above all on diamond, SiC and nitrides. Our DFT code often warns that a k-mesh, which is shifted off Γ, lacks the crystal's symmetry. For 107 bulk crystals with that warning, the HSE06 gaps were within 0.1 eV of VASP's. Its effect on the slabs is untested.", "warnings": ["Nothing tests how far the two crystals would react in time, or whether this interface could be grown. Other faces, endings or oxygen contents can give very different values."], "substrate": {"formula": "GaP", "space_group": "F-43m", "lattice_lengths_A": [5.434, 5.434, 5.434], "face": "(110)", "cells_in_the_ending": 1, "outer_planes_before_relaxing": "GaP, GaP at 1.9 Å", "on_the_relaxed_bare_face": "each element's outermost atom lies at a depth of 0.0 Å for P and 0.6 Å for Ga", "hse06_gap_eV": 2.21, "r2scan_rvv10_gap_without_spin_orbit_coupling_eV": 1.79, "spin_orbit_coupling_included": true, "bare_ionisation_energy_eV": 5.75, "bare_electron_affinity_eV": 3.54}, "film": {"formula": "ZrN", "space_group": "Fm-3m", "lattice_lengths_A": [4.58, 4.58, 4.58], "face": "(100)", "cells_in_the_ending": 1, "outer_planes_before_relaxing": "ZrN, ZrN at 2.3 Å", "on_the_relaxed_bare_face": "each element's outermost atom lies at a depth of 0.0 Å for N and 0.2 Å for Zr", "note": "The lattice lengths are the unstrained crystal's, and the bare levels the strained film's.", "bare_work_function_eV": 2.17}, "fit": "6 cells of ZrN(100) on 3 of GaP(110), with [011] along [1-1-2], in 62.6 Å² and 132 atoms; the film is strained by +2.8% and −3.1% in the plane and +0.2% along its normal", "values": {"electron_barrier_eV": 1.53, "hole_barrier_eV": 0.68, "work_of_separation_J_per_m2": 1.37, "shortest_distance_across_A": 2.57, "interface_dipole_eV": -2.9}, "standard_errors": {}, "definitions": {"electron_barrier_eV": "The substrate's conduction edge less the Fermi level.", "hole_barrier_eV": "The Fermi level less the substrate's valence edge.", "work_of_separation_J_per_m2": "The energy to part the interface into two relaxed slabs, with the film still strained.", "shortest_distance_across_A": "The shortest distance between an atom of the substrate and one of the film.", "interface_dipole_eV": "How far joining raises the film's levels against the substrate's, from where a common vacuum level puts them."}, "search": ["the learned potential PET-MAD, with D3's dispersion, relaxed 32 placings, and has a work of separation of 1.17 J/m² for this one", "GaP ends, before relaxing and in one cell of its face, in GaP, GaP at 1.9 Å", "ZrN ends, before relaxing and in one cell of its face, in ZrN, ZrN at 2.3 Å"], "other_endings": [], "bonding": "shortest distance across 2.57 Å (Zr–P, the film's atom first); contacts within 1.17 times their covalent radii and 0.7 Å of both atoms' shortest: Zr–P 6.4 per nm² at 2.57–3.07 Å, Zr–Ga 6.4 per nm² at 2.82–3.31 Å", "structure": {"cell_A": [[3.843, 5.434, 0.0], [-7.685, 5.434, 0.0], [0.0, 0.0, 44.8]], "symbols": "Ga P Ga P Ga P Ga P Ga P Ga P Ga P Ga P Ga P Ga P Ga P Ga P Ga P Ga P Ga P Ga P Ga P Ga P Ga P Ga P Ga P Ga P Ga P Ga P Ga P Ga P Ga P Ga P Ga P Ga P Zr N Zr N Zr N Zr N Zr N Zr N Zr N Zr N Zr N Zr N Zr N Zr N Zr N Zr N Zr N Zr N Zr N Zr N Zr N Zr N Zr N Zr N Zr N Zr N Zr N Zr N Zr N Zr N Zr N Zr N Zr N Zr N Zr N Zr N Zr N Zr N", "substrate_atoms": 60, "positions_from_the_learned_potential_A": [[-1.93, 7.77, 7.11], [-3.85, 6.64, 6.51], [-3.84, 5.44, 8.55], [-5.77, 4.08, 8.64], [-1.92, 8.14, 10.57], [-3.84, 6.77, 10.53], [-3.84, 5.43, 12.47], [-1.92, 9.51, 12.47], [-1.92, 8.15, 14.39], [-3.84, 6.79, 14.39], [-3.84, 5.43, 16.31], [-1.92, 9.51, 16.31], [-1.92, 8.15, 18.23], [-3.84, 6.79, 18.23], [-3.83, 5.43, 20.14], [-5.75, 4.08, 20.15], [-1.92, 8.17, 22.09], [-3.82, 6.8, 22.02], [-3.84, 5.68, 24.08], [-5.73, 4.12, 23.96], [-5.77, 7.77, 7.11], [-0.01, 1.2, 6.51], [-0.0, 0.0, 8.55], [1.92, 4.08, 8.64], [-5.76, 8.14, 10.57], [-0.0, 1.34, 10.53], [0.0, 0.0, 12.47], [1.92, 4.08, 12.47], [1.92, 2.72, 14.39], [0.0, 1.36, 14.39], [0.0, 0.0, 16.31], [1.92, 4.08, 16.31], [1.92, 2.72, 18.23], [0.0, 1.36, 18.23], [-3.85, 10.85, 20.14], [1.92, 4.07, 20.15], [-5.76, 8.1, 22.04], [-0.0, 1.33, 22.04], [-0.02, 0.04, 24.01], [1.95, 3.92, 24.02], [-1.93, 2.34, 7.11], [-0.01, 6.64, 6.51], [-0.0, 5.44, 8.55], [-1.92, 4.08, 8.64], [-1.92, 2.7, 10.57], [-0.0, 6.77, 10.53], [0.0, 5.43, 12.47], [-1.92, 4.08, 12.47], [-1.92, 2.72, 14.39], [0.0, 6.79, 14.39], [0.0, 5.43, 16.31], [-1.92, 4.08, 16.31], [-1.92, 2.72, 18.23], [-0.0, 6.79, 18.23], [0.0, 5.43, 20.13], [-1.92, 4.06, 20.17], [-1.89, 2.7, 22.11], [-0.0, 6.78, 22.1], [-0.02, 5.02, 23.61], [-2.08, 4.02, 24.11], [-3.84, 9.32, 38.1], [-3.52, 7.06, 38.29], [1.6, 3.44, 35.91], [-3.84, 9.32, 35.94], [-3.84, 9.32, 33.64], [-0.32, 0.72, 33.64], [1.6, 3.44, 31.34], [-3.84, 9.32, 31.34], [-3.84, 9.32, 29.06], [1.6, 3.44, 28.99], [1.6, 3.43, 26.71], [-3.84, 9.3, 26.84], [-1.28, 7.51, 38.1], [-0.96, 5.25, 38.29], [-3.52, 7.06, 35.91], [-1.28, 7.51, 35.94], [-1.28, 7.51, 33.64], [-5.44, 4.34, 33.64], [-3.52, 7.06, 31.34], [-1.28, 7.51, 31.34], [-1.29, 7.52, 29.04], [-3.52, 7.05, 28.96], [-3.52, 7.07, 26.68], [-1.28, 7.51, 26.77], [1.28, 5.7, 38.1], [1.6, 3.44, 38.29], [-0.96, 5.25, 35.91], [1.28, 5.7, 35.94], [1.28, 5.7, 33.64], [-2.88, 2.53, 33.64], [-0.96, 5.25, 31.34], [1.28, 5.7, 31.34], [1.27, 5.71, 29.05], [-0.97, 5.25, 28.96], [-0.99, 5.22, 26.75], [1.27, 5.72, 26.78], [-5.76, 6.61, 38.1], [-5.44, 4.34, 38.29], [-0.32, 0.72, 35.91], [-5.76, 6.61, 35.94], [-5.76, 6.61, 33.64], [1.6, 3.44, 33.64], [-0.32, 0.72, 31.34], [-5.76, 6.61, 31.34], [-5.76, 6.6, 29.05], [-0.32, 0.71, 29.01], [-0.34, 0.75, 26.76], [-5.78, 6.63, 26.82], [-3.2, 4.79, 38.1], [-2.88, 2.53, 38.29], [-5.44, 4.34, 35.91], [-3.2, 4.79, 35.94], [-3.2, 4.8, 33.64], [-3.52, 7.06, 33.64], [-5.44, 4.34, 31.34], [-3.2, 4.8, 31.34], [-3.22, 4.8, 29.06], [-5.45, 4.34, 28.97], [-5.46, 4.35, 26.57], [-3.22, 4.77, 26.88], [-0.64, 2.98, 38.1], [-0.32, 0.72, 38.29], [-2.88, 2.53, 35.91], [-0.64, 2.98, 35.94], [-0.64, 2.98, 33.64], [-0.96, 5.25, 33.64], [-2.88, 2.53, 31.34], [-0.64, 2.98, 31.34], [-0.64, 2.98, 29.07], [-2.89, 2.54, 28.96], [-2.86, 2.57, 26.71], [-0.61, 2.97, 26.82]], "relaxed_positions_A": [[-1.93, 7.77, 7.11], [-3.85, 6.64, 6.51], [-3.84, 5.44, 8.55], [-5.77, 4.08, 8.64], [-1.92, 8.14, 10.57], [-3.84, 6.77, 10.53], [-3.84, 5.43, 12.47], [-1.92, 9.51, 12.47], [-1.92, 8.15, 14.39], [-3.84, 6.79, 14.39], [-3.84, 5.43, 16.31], [-1.92, 9.51, 16.31], [-1.92, 8.15, 18.23], [-3.84, 6.79, 18.23], [-3.82, 5.43, 20.15], [-5.74, 4.07, 20.15], [-1.91, 8.15, 22.08], [-3.81, 6.79, 22.04], [-3.78, 5.68, 24.11], [-5.66, 4.09, 23.96], [-5.77, 7.77, 7.11], [-0.01, 1.2, 6.51], [-0.0, 0.0, 8.55], [1.92, 4.08, 8.64], [-5.76, 8.14, 10.57], [-0.0, 1.34, 10.53], [0.0, 0.0, 12.47], [1.92, 4.08, 12.47], [1.92, 2.72, 14.39], [0.0, 1.36, 14.39], [0.0, 0.0, 16.31], [1.92, 4.08, 16.31], [1.92, 2.72, 18.23], [0.0, 1.36, 18.23], [-3.84, 10.85, 20.15], [1.93, 4.06, 20.16], [-5.75, 8.08, 22.05], [0.02, 1.31, 22.08], [0.06, 0.04, 24.09], [2.02, 3.9, 24.04], [-1.93, 2.34, 7.11], [-0.01, 6.64, 6.51], [-0.0, 5.44, 8.55], [-1.92, 4.08, 8.64], [-1.92, 2.7, 10.57], [-0.0, 6.77, 10.53], [0.0, 5.43, 12.47], [-1.92, 4.08, 12.47], [-1.92, 2.72, 14.39], [0.0, 6.79, 14.39], [0.0, 5.43, 16.31], [-1.92, 4.08, 16.31], [-1.92, 2.72, 18.23], [0.0, 6.79, 18.23], [0.01, 5.41, 20.14], [-1.91, 4.05, 20.18], [-1.88, 2.68, 22.13], [0.01, 6.76, 22.11], [0.04, 4.99, 23.63], [-2.03, 4.0, 24.15], [-3.88, 9.38, 38.1], [-3.56, 7.11, 38.29], [1.56, 3.49, 35.91], [-3.88, 9.38, 35.94], [-3.88, 9.38, 33.63], [-0.36, 0.77, 33.63], [1.56, 3.49, 31.34], [-3.88, 9.38, 31.34], [-3.87, 9.38, 29.05], [1.57, 3.5, 28.98], [1.56, 3.49, 26.68], [-3.88, 9.35, 26.85], [-1.32, 7.56, 38.1], [-1.0, 5.3, 38.29], [-3.56, 7.11, 35.91], [-1.32, 7.56, 35.94], [-1.32, 7.57, 33.63], [-5.48, 4.4, 33.63], [-3.56, 7.11, 31.34], [-1.32, 7.57, 31.34], [-1.32, 7.58, 29.04], [-3.56, 7.11, 28.96], [-3.57, 7.12, 26.66], [-1.32, 7.56, 26.78], [1.24, 5.75, 38.1], [1.56, 3.49, 38.29], [-1.0, 5.3, 35.91], [1.24, 5.75, 35.94], [1.24, 5.75, 33.63], [-2.92, 2.58, 33.63], [-1.0, 5.3, 31.34], [1.24, 5.75, 31.34], [1.23, 5.76, 29.05], [-1.0, 5.31, 28.95], [-1.02, 5.28, 26.75], [1.23, 5.79, 26.77], [-5.8, 6.66, 38.1], [-5.48, 4.39, 38.29], [-0.36, 0.77, 35.91], [-5.8, 6.66, 35.94], [-5.8, 6.66, 33.63], [1.56, 3.49, 33.63], [-0.36, 0.77, 31.34], [-5.8, 6.66, 31.34], [-5.79, 6.67, 29.05], [-0.36, 0.77, 29.0], [-0.37, 0.82, 26.76], [-5.8, 6.7, 26.83], [-3.24, 4.85, 38.1], [-2.92, 2.58, 38.29], [-5.48, 4.39, 35.91], [-3.24, 4.85, 35.94], [-3.24, 4.85, 33.63], [-3.56, 7.11, 33.63], [-5.48, 4.4, 31.34], [-3.24, 4.85, 31.34], [-3.27, 4.85, 29.05], [-5.49, 4.4, 28.97], [-5.53, 4.43, 26.5], [-3.28, 4.82, 26.89], [-0.68, 3.04, 38.1], [-0.36, 0.77, 38.29], [-2.92, 2.58, 35.91], [-0.68, 3.04, 35.94], [-0.68, 3.04, 33.63], [-1.0, 5.3, 33.63], [-2.92, 2.58, 31.34], [-0.68, 3.04, 31.34], [-0.67, 3.04, 29.07], [-2.93, 2.58, 28.95], [-2.91, 2.64, 26.68], [-0.65, 3.03, 26.84]], "largest_force_eV_per_A": 0.063}, "run_times": ["structure search with the learned potential PET-MAD and D3 (132 atoms): 155 s on 16 vCPUs (Intel Xeon).", "r²SCAN+rVV10 potentials and edges of a bulk crystal in our DFT code (2 atoms): 3 s on 16 vCPUs (AMD EPYC).", "HSE06 band edges of a bulk crystal in our DFT code (2 atoms): 8 s on 16 vCPUs (Intel Xeon).", "r²SCAN+rVV10 relaxation of a slab in our DFT code, 3 runs (60 to 132 atoms): 24 to 401 s each on 16 vCPUs (AMD EPYC, Intel Xeon).", "r²SCAN+rVV10 single point of a slab in our DFT code, 3 runs (60 to 132 atoms): 83 to 568 s each on 16 vCPUs (Intel Xeon)."]}